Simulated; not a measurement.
{"property": "local vibrational modes of a defect", "host": "β-Si₃N₄", "formula": "Si3N4", "defect": "Mg on a site of Si paired with Mg on a site of Si", "symbol": "Mg_Si–Mg_Si", "charge": "-2", "space_group_of_the_host": "P6_3/m", "series": ["Local modes of Mg on a site of Si paired with another defect, in β-Si₃N₄", "Local modes of Mg_Si–Mg_Si in β-Si₃N₄, by charge", "Local modes of Mg_Si–Mg_Si(-2) across hosts"], "method": "Every value is calculated by DFT, and not measured, in the plane-wave PAW program VASP 6.6.1, and is in the meta-GGA r²SCAN unless it's under another method's name. The cell has 84 sites, on the lattice of r²SCAN in our DFT code, with one mean-value k-point, a cutoff of 500 eV and the PAW files Mg, N_GW_new and Si. Its charge has a uniform background, and its forces no correction for that. Each run began with a rough one in PBEsol, from neutral atoms, whose mismatch in charge can set off a BRMIX warning there. The form and spin that it starts from were the lowest at this charge in HSE06, in a search of many sites, shapes and spins in our DFT code, on an earlier build, in which this charge is stable for some Fermi levels. That leaves out states whose carrier spreads into the host's bands. Such a search misses a lower form in about 4% of cases. r²SCAN relaxed that start, and moved the light atom (Mg#1) by ±0.02 Å along three axes. The other force constants began as the perfect supercell's in r²SCAN, with guessed springs for new bonds. Those that a local mode needs were then calculated, by further moves along it, until at least 95% of it lay along calculated moves. That analysis is by our own code. To compare methods, the screened hybrid HSE06 and the GGAs PBEsol and RPBE were each set to relax the defect in that cell, and to move it there along the highest of those modes, up to three (only the highest of a degenerate set), allowing for a small change in their shape. As a check, r²SCAN did the same in a larger cell, of 168 sites. All keep that one lattice. Each method's own would change its values. There is no dispersion term, spin–orbit coupling, temperature or zero-point expansion of the lattice.", "lab_check": "For modes of heavier atoms, r²SCAN passed a check against 45 measured lines in semiconductors, with none in an oxide. It found no mode for one. Its harmonic values of the rest were 2.0% off on average and 9% at worst, and its changes between defects in one host were 8% off, with the right sign in 269 of the 270 that were over 3%. HSE06 was about 2% off, and PBEsol and RPBE 3 to 4% too low. Over both H and heavier atoms, 45 isotope shifts were 4.6% off. Most of the measured lines were read in abstracts, reviews and tables, and no mode in a gap of the host's bands was among them.", "known_error": "In 95 defects in oxides, nitrides and other crystals with wide gaps, a cell of about twice this size changed local modes by 0.5% on average and 2.6% at most, but for one that relaxed otherwise. A 2×2×2 k-mesh changed those of about 120 defects by 0.2% on average and 3% at most. Harder PAW files at 950 eV changed 115 defects' modes by 0.5% on average and 7% at most. Moving every atom changed three defects' by at most 0.2%. A mode near a band's edge can count as local in one cell and not in another, and one can be missed if it's weakly localised, above all in a gap, or if it lies mostly on a displaced neighbour. Under 1,000 cm⁻¹ HSE06's values, which come from its forces, are now and then rough. ", "definitions": "A local mode here lies outside the perfect crystal's phonon bands (over 1% above their top, or in a gap and 2.5% clear of them), and has at least 30% of its kinetic energy on the light atoms and their neighbours. The defect's other atoms may have modes of their own, which are given apart, and only where they were calculated and lie over 2% above the bands. The point group is that of the atoms within about 3 Å of the defect, to 0.05 Å. Modes that it makes degenerate are given as one, at their mean, since the cell's shape and its k-points can split them, and can lower the point group too. Wavenumbers are harmonic unless they're called anharmonic, and are for each element's commonest isotope. Whether a mode shows in infrared absorption or Raman scattering isn't calculated. A light atom's force constants and own wavenumbers are with every other atom held, along its three principal axes, and aren't lines of a spectrum. Its quartiles are those of the wavenumbers among which its kinetic energy along that axis is shared once all atoms move. Inside the host's bands these are rough, since they rest mostly on the perfect crystal's force constants, and are no sharp lines. A small v is a vacancy.", "notes": ["The calculated moves show that the defect has a further mode above the host's bands. It has no value here, as it lies mostly on other atoms, or wasn't calculated in full.", "It may have further local modes, whose calculation didn't settle."], "structure_in_r²SCAN": {"shape": "One Mg lies on a 4-fold site of Si, with 4 N at 1.92 to 2.04 Å. One Mg lies on a 4-fold site of Si, with 4 N at 1.93 to 2.03 Å. Those two atoms are 3.04 Å apart. Of the host's other atoms, these have drawn together: N–N from 2.91 to 1.58 Å.", "point_group": "C1", "atoms_Å": {"Mg#1": "0.000 0.000 0.000", "N#2": "-0.067 1.060 1.595", "N#3": "0.017 0.997 -1.643", "N#4": "-1.493 -1.236 -0.015", "N#5": "1.567 -1.032 0.796", "Mg#6": "1.109 -2.832 -0.020", "Si#7": "-0.016 -0.051 -2.912", "Si#8": "-0.062 0.003 2.828", "Si#9": "-0.216 2.687 1.466", "Si#10": "-0.185 2.633 -1.510"}, "largest_force_left_eV/Å": 0.008}, "electrons_in_r²SCAN": {"net_spin_μB": 0, "least_gap_within_one_spin_at_the_k_point_eV": 3.6, "energies_of_other_net_spins_above_it_unrelaxed_eV": {"2 μB": 3.41}}, "top_of_the_host's_phonon_bands_in_r²SCAN": "1121 cm⁻¹, from the force constants of a perfect cell of 168 sites. Those lack the long-range field of the longest longitudinal optical waves, which may lie higher, or in a gap. Without that field a gap among the optical bands can also close, and a mode in it then isn't listed.", "local_modes": [{"r²SCAN_wavenumber_cm⁻¹": 1252, "degeneracy": 1, "lies": "12% above the host's phonon bands", "motion": "It's mostly a motion of other atoms, with under a tenth of its kinetic energy on Mg#1.", "shares_of_its_kinetic_energy": {"N#2": 0.7, "Si#8": 0.09, "Si#9": 0.07}, "moves_for_a_longest_of_1": {"N#2": "-0.06 0.91 -0.42", "N#3": "-0.01 0.12 0.07", "Si#8": "-0.01 -0.17 0.19", "Si#9": "0.03 -0.22 0.03"}, "changes_of_bonds_with_those_moves": {"Mg#1–N#2": 0.17}, "isotopes_in_r²SCAN": [{"change": "¹⁵N in place of ¹⁴N at N#2", "wavenumber_cm⁻¹": 1228, "shift_cm⁻¹": -24.5}], "by_method_cm⁻¹": {"r²SCAN": 1252, "HSE06": 1258, "PBEsol": 1235, "RPBE": 1242, "r²SCAN in the larger cell": 1253}, "methods'_range_as_%_of_their_mean": 1.9}, {"r²SCAN_wavenumber_cm⁻¹": 1194, "degeneracy": 1, "lies": "7% above the host's phonon bands", "motion": "It's mostly a motion of other atoms, with under a tenth of its kinetic energy on Mg#1.", "shares_of_its_kinetic_energy": {"N#3": 0.66, "Si#7": 0.09, "Si#10": 0.06, "N#4": 0.03}, "moves_for_a_longest_of_1": {"N#2": "0.01 -0.10 0.03", "N#3": "-0.04 0.89 0.44", "N#4": "-0.01 0.00 0.20", "Si#7": "-0.01 -0.19 -0.18", "Si#10": "0.02 -0.22 -0.03"}, "isotopes_in_r²SCAN": [{"change": "¹⁵N in place of ¹⁴N at N#3", "wavenumber_cm⁻¹": 1169, "shift_cm⁻¹": -25.0}], "by_method_cm⁻¹": {"r²SCAN": 1194, "HSE06": 1201, "PBEsol": 1183, "RPBE": 1192, "r²SCAN in the larger cell": 1181}, "methods'_range_as_%_of_their_mean": 1.5}], "light_atoms_in_r²SCAN": [{"atom": "Mg#1", "neighbours_Å": {"N#2": 1.916, "N#3": 1.921, "N#4": 1.939, "N#5": 2.038}, "principal_axes": [{"axis": "0.10 -0.11 0.99", "force_constant_eV/Å²": 24.6, "own_wavenumber_cm⁻¹": 528, "quartiles_cm⁻¹": [300, 470, 650]}, {"axis": "0.44 0.90 0.06", "force_constant_eV/Å²": 18.2, "own_wavenumber_cm⁻¹": 455, "quartiles_cm⁻¹": [260, 350, 560]}, {"axis": "0.89 -0.42 -0.14", "force_constant_eV/Å²": 11.4, "own_wavenumber_cm⁻¹": 359, "quartiles_cm⁻¹": [230, 280, 410]}]}], "bonds_by_method_Å": {"mean from Mg#1 to N#2, N#3 and N#4": {"r²SCAN": 1.925, "HSE06": 1.928, "PBEsol": 1.926, "RPBE": 1.924, "r²SCAN in the larger cell": 1.931}}, "host_crystal": {"primitive_cell_Å": ["0.0000 0.0000 -2.9061", "3.8027 -6.5865 0.0000", "-7.6055 0.0000 0.0000"], "supercell_matrices": {"84 sites": [[2, 1, 0], [2, -1, -1], [-2, 0, -1]]}}, "run_times": ["r²SCAN relaxation, force constants and local modes, in VASP, in the small cell (84 atoms): 3,477 s on 16 vCPUs (AMD EPYC).", "HSE06 relaxation and displacements, in VASP, in the small cell (84 atoms): 1,110 s on 16 vCPUs (AMD EPYC).", "PBEsol relaxation and displacements, in VASP, in the small cell (84 atoms): 258 s on 16 vCPUs (AMD EPYC).", "RPBE relaxation and displacements, in VASP, in the small cell (84 atoms): 268 s on 16 vCPUs (AMD EPYC).", "r²SCAN relaxation and displacements, in VASP, in the main cell (168 atoms): 2,996 s on 16 vCPUs (AMD EPYC).", "r²SCAN single point at another spin, in VASP, in the small cell (84 atoms): 186 s on 16 vCPUs (AMD EPYC)."]}